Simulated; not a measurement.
{"formula": "Nb2W4Si5", "space_group": "Ibam", "property": "Bader charges", "method": {"name": "r²SCAN, with Bader's analysis of the density", "program": "our DFT code", "known_error": "In our tests on over 100 crystals, our DFT code's and VASP's mean charges of an element differed by 0.01 e in the median, and by about 0.3 e at most, in perchlorates, where our DFT code's match a calculation with all the electrons."}, "notes": ["Sites are numbered by element in the order of the structure's list, and are given only where an element's atoms differ by 0.05 e or more.", "A Bader charge is not an oxidation state: in a salt it's usually smaller, and in an alloy it also counts how the atoms share the space.", "Our own script averages the atoms' charges, and gives any maximum of the density on a bond between two like atoms of a non-metal or metalloid to those atoms.", "Electrons between the atoms, as in an electride, count as an atom's unless the density has a maximum there.", "The values leave out spin–orbit coupling."], "values": {"mean_charges_e": {"Nb": 1.09, "W": 0.12, "Si": -0.53}, "charges_of_unlike_sites_e": {"W1": 0.17, "W2": 0.07, "Si1": -0.62, "Si2": -0.33, "Si3": -0.69}, "mean_basin_volumes_Å3": {"Nb": 14.0, "W": 15.6, "Si": 14.1}}, "structure": {"cell": {"a": 7.752, "b": 16.297, "c": 5.095}, "sites": [["Nb", "8j", 0.1202, 0.1426, 0], ["W", "8g", 0, 0.3081, 0.25], ["W", "8j", 0.2475, 0.4385, 0], ["Si", "4a", 0, 0, 0.25], ["Si", "8j", 0.0801, 0.5633, 0], ["Si", "8j", 0.2048, 0.788, 0]], "relaxed_in": "r²SCAN", "starting_structure": "a guess, made by putting other elements into another crystal's structure, and relaxing or resizing it with learned potentials"}, "ground_state": {"method": "r²SCAN", "program": "our DFT code", "energy_above_hull_meV_per_atom": 56, "magnetic_order": "none"}, "run_times": {"this_property": ["Our DFT code, r²SCAN single point with Bader charges (22 atoms, 320 k-points): 50 s on 16 vCPUs (Intel Xeon)."]}}